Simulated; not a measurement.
{"formula": "Cs3Zr2Cl9", "space_group": "P6_3/mmc", "property": "Bader charges", "method": {"name": "r²SCAN+rVV10, with Bader's analysis of the density", "program": "our DFT code", "known_error": "In our tests on over 100 crystals, our DFT code's and VASP's mean charges of an element differed by 0.01 e in the median, and by about 0.3 e at most, in perchlorates, where our DFT code's match a calculation with all the electrons."}, "notes": ["A Bader charge is not an oxidation state: in a salt it's usually smaller, and in an alloy it also counts how the atoms share the space.", "Our own script averages the atoms' charges, and gives any maximum of the density on a bond between two like atoms of a non-metal or metalloid to those atoms."], "caution": "The crystal's structure or ground state is in some doubt; see the notes after the results.", "values": {"mean_charges_e": {"Cs": 0.88, "Zr": 1.98, "Cl": -0.73}, "mean_basin_volumes_Å3": {"Cs": 36.4, "Zr": 13.2, "Cl": 31.3}}, "structure": {"cell": {"a": 7.386, "c": 17.701}, "sites": [["Cs", "2b", 0, 0, 0.25], ["Cs", "4f", "1/3", "2/3", 0.0742], ["Zr", "4f", "1/3", "2/3", 0.6662], ["Cl", "6h", 0.4986, -0.0028, 0.25], ["Cl", "12k", 0.1699, 0.3398, 0.5904]], "relaxed_in": "r²SCAN+rVV10", "starting_structure": "a guess, made by putting other elements into another crystal's structure, and relaxing or resizing it with learned potentials"}, "ground_state": {"method": "r²SCAN+rVV10", "program": "our DFT code", "energy_above_hull_meV_per_atom": 7, "magnetic_order": "none"}, "notes_on_the_results": {"notes": ["The remaining notes are on the crystal's structure and ground state.", "At its size, the gap in r²SCAN+rVV10 is typically 20 to 40% too narrow, by our tests, and can be under half the real one."]}, "run_times": {"this_property": ["Our DFT code, r²SCAN+rVV10 single point with Bader charges (28 atoms, 75 k-points): 35 s on 16 vCPUs (Intel Xeon)."]}}